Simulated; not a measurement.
{"formula": "Na2SnSi2O7", "space_group": "P-1", "property": "Bader charges", "method": {"name": "r²SCAN, with Bader's analysis of the density", "program": "our DFT code", "known_error": "In our tests on over 100 crystals, our DFT code's and VASP's mean charges of an element differed by 0.01 e in the median, and by about 0.3 e at most, in perchlorates, where our DFT code's match a calculation with all the electrons."}, "notes": ["Sites are numbered by element in the order of the structure's list, and are given only where an element's atoms differ by 0.05 e or more.", "A Bader charge is not an oxidation state: in a salt it's usually smaller, and in an alloy it also counts how the atoms share the space.", "Our own script averages the atoms' charges, and gives any maximum of the density on a bond between two like atoms of a non-metal or metalloid to those atoms.", "The values leave out spin–orbit coupling.", "The remaining notes are on the crystal's structure and ground state.", "The gap in r²SCAN is typically 20 to 30% too narrow, by our tests."], "structure": {"cell": {"a": 5.313, "b": 6.561, "c": 8.656, "alpha": 71.74, "beta": 86.82, "gamma": 85.62}, "sites": [["Na", "2i", 0.2311, 0.3471, 0.5024], ["Na", "2i", 0.2538, 0.1327, 0.9092], ["Sn", "2i", 0.2151, 0.7132, 0.7285], ["Si", "2i", 0.2244, 0.6393, 0.1438], ["Si", "2i", 0.3207, 0.939, 0.3362], ["O", "2i", 0.023, 0.4437, 0.739], ["O", "2i", 0.1234, 0.1306, 0.3451], ["O", "2i", 0.1339, 0.7182, 0.9584], ["O", "2i", 0.2775, 0.8749, 0.1687], ["O", "2i", 0.3019, 0.7199, 0.4905], ["O", "2i", 0.3866, 0.9961, 0.6855], ["O", "2i", 0.4776, 0.4911, 0.1922]], "relaxed_in": "r²SCAN", "starting_structure": "a guess, made by putting other elements into another crystal's structure, and relaxing or resizing it with learned potentials"}, "values": {"mean_charges_e": {"Na": 0.89, "Sn": 2.71, "Si": 3.32, "O": -1.59}, "charges_of_unlike_sites_e": {"O1": -1.57, "O2": -1.57, "O3": -1.57, "O4": -1.71, "O5": -1.57, "O6": -1.57, "O7": -1.59}, "mean_basin_volumes_Å3": {"Na": 8.5, "Sn": 9.6, "Si": 2.8, "O": 15.8}}, "ground_state": {"method": "r²SCAN", "program": "our DFT code", "energy_above_hull_meV_per_atom": 0, "magnetic_order": "none"}, "run_times": {"this_property": ["Our DFT code, r²SCAN single point with Bader charges (24 atoms, 144 k-points): 21 s on 16 vCPUs (Intel Xeon)."]}}